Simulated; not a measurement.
{"series": "Core-level shifts of the host's atoms around a guest on a site of Si next to Ga on a site of Si in 4H-SiC", "what_changes": "the guest and the charge, and with them at times the shape or the kind of site", "about": "These values are gathered from the members' own records, and the series may have further members that aren't given here. A pair of members is compared in the methods that have both. The methods disagree on it if two put it in opposite orders, each by more than any stated margin, and it's otherwise too close to tell if one is within that margin. Signs are counted likewise. A percentage is null where the mean size is within the margin. Agreement between methods doesn't show that they're right.", "quantities": [{"quantity": "the C 1s shift of any C that is bonded to H, or else of the defect's own C, or else of the one whose bonds it changes most, or if our count of bonds finds none, of the one within 5.5 Å that has the largest initial-state shift, against its own site in the perfect crystal (or, if it's on none, the mean of the sites), in eV", "methods_and_checks": ["Each is a ΔSCF shift in VASP, with a whole core hole, on r²SCAN's structure in a cell of 160 sites, and is positive for a higher binding energy. A small v is a vacancy. This method missed its lab check: r²SCAN's shifts of hosts' atoms were a mean 56% off those measured for the same bonds at surfaces, at interfaces and in films, mostly too large at charged defects and too small at neutral ones, and its shifts of guests were 89% off. That of Si–H in silicon had the wrong sign, and no metal's line was checked."], "members": [{"member": "As_Si–Ga_Si(0)", "note": "The C is on or near a site of its own, 1.9 Å from the nearest part of the defect, and has 2 Si at 1.86 Å, 1 As at 1.89 Å and 1 Ga at 2.01 Å. The site of Si that holds As is of kind 1 of 2, which has 4 C at 1.88 to 1.89 Å in the perfect crystal. The site of Si that holds Ga is of kind 2 of 2, which has 4 C at 1.89 to 1.90 Å in the perfect crystal. Another C's initial-state shift in r²SCAN is the other way, -0.52 eV against this one's +0.36.", "r²SCAN": 0.2, "HSE06": 0.2, "PBEsol": 0.21}, {"member": "Be_Si–Ga_Si(-1)", "note": "The C is on or near a site of its own, 1.8 Å from the nearest part of the defect, and has 2 Si at 1.83 Å, 1 Be at 1.84 Å and 1 Ga at 2.06 Å. The site of Si that holds Be is of kind 2 of 2, which has 4 C at 1.89 to 1.90 Å in the perfect crystal. The site of Si that holds Ga is of kind 2 of 2, which has 4 C at 1.89 to 1.90 Å in the perfect crystal. In the search for starts, another spin was too close to this closed shell to tell which is lower. With the hole the far atoms feel only part of the charge that they do of a hole in the perfect crystal (53% in r²SCAN, 59% in HSE06 and 51% in PBEsol). So some charge may have fallen towards that hole, or another final state may lie close by, and this shift is less sure.", "r²SCAN": -1.23, "HSE06": -1.08, "PBEsol": -1.17}], "agreement": {"margin": 0.1, "all methods": {"on_each_member's_sign": {"agree": 2, "disagree": 0}, "on_each_pair's_order": {"agree": 1, "disagree": 0}}, "HSE06 against r²SCAN": {"on_each_member's_sign": {"agree": 2, "disagree": 0}, "on_each_pair's_order": {"agree": 1, "disagree": 0}, "mean_difference": 0.075, "mean_absolute_difference_as_percent_of_the_mean_size": 10.5, "mean_absolute_difference_in_changes_between_members_as_percent_of_their_mean_size": 10.5}, "PBEsol against r²SCAN": {"on_each_member's_sign": {"agree": 2, "disagree": 0}, "on_each_pair's_order": {"agree": 1, "disagree": 0}, "mean_difference": 0.035, "mean_absolute_difference_as_percent_of_the_mean_size": 4.9, "mean_absolute_difference_in_changes_between_members_as_percent_of_their_mean_size": 3.5}}}]}